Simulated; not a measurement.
{"reaction": "Ga(C2H5)(CH3)2 + Al(CH3)3 → Ga(CH3)3 + Al(C2H5)(CH3)2", "what": "Exchange of ligands in the gas: C2H5 on Ga changes places with CH3 on the Al of Al(CH3)3.", "about": "One reaction of two uncharged molecules in the gas. The first is a precursor for atomic layer or chemical vapour deposition, a fragment of one or the product of its earlier exchanges, and the other a co-reactant, etchant, by-product or radical that it may meet. Such reactions run where doses overlap, and are only analogues of those on a surface. The reaction was listed by rule, so the same pair may react faster in another way, and its molecules may never have been made. Each is taken as a monomer, though some, such as BH3 and many of Al's, dimerise. Formulas show which atoms are joined, and no multiple bonds.", "method": {"program": "PySCF 2.15.1, in Gaussian basis sets with density fitting. Elements beyond Kr have scalar-relativistic core potentials, and lighter ones no relativity.", "search": "The learned potential OrbMol-v2 searched each molecule's shapes, conformers and spins. It sought the path from random guesses with the bonds half made, and by drawing the free molecules together, and followed each saddle down on both sides. Isomers of one complex are taken to interconvert freely.", "structures": "The lowest few forms of each molecule and the lowest path's saddles were relaxed in ωB97X-D3(BJ), in def2-TZVP with def2-SVP on C and H. So were that path's intermediates, and the reactants' complex and the deepest one where the potential binds them by over 34 kJ/mol, in one whole spin. That functional also gave the harmonic vibrations (by finite differences), the dipoles, the Mayer bond orders and the Hirshfeld charges, whose free atoms are spherical, spin-restricted Hartree–Fock ones.", "energies": "Single points on those structures in def2-TZVPD, with no counterpoise correction. ωB97M-V is the main method, and each molecule has the spin that is lowest in it. Open shells are unrestricted, and so is a singlet saddle, pair's complex or molecule with a partly filled d shell, where ωB97X-D3(BJ) finds that lower. Those states were tested for stability only in that functional, from which the others start. The d⁰ molecules of Cr, Ru and Os were tested too, unless a doubt says otherwise, but are taken as open shells only where all four functionals prefer that by 8 kJ/mol or more, since exact exchange favours it. Other singlet molecules are restricted and untested. r²SCAN has no exact exchange, and usually puts barriers too low. Spin–orbit coupling is left out, but for the levels of free O, OH and halogen atoms, which are from separate first-order PBE0 runs in our DFT code.", "CCSD(T)": "On restricted Hartree–Fock orbitals with a frozen core, in def2-TZVPP, plus MP2's change on going to def2-QZVPP. It isn't extrapolated to a complete basis. Transition metals' outer s and p shells, and the d shells of Ga to Br and In to I, are correlated in these valence bases with no counterpoise correction, which overbinds their saddles and complexes (by up to 26 kJ/mol, or 39%, in a few tests in MP2).", "thermal_terms": "Ideal gases at 1 bar, of rigid rotors with unscaled harmonic vibrations, each in one conformer. The entropy of modes under about 100 cm⁻¹ is damped by Grimme's formula. All the methods share these terms.", "rates": "Transition-state theory from the free reactants over each saddle, with Eckart's tunnelling. That is in series with their meeting, as hard spheres 5 Å across, and with the products' parting, by detailed balance with such a meeting (or for a single product, with its falling apart at kT/h). They're forward rates, in the limit of high pressure, with any complex in a steady state. An error of 10 kJ/mol changes one eightfold at 300 °C. The shared entropies' error can be tenfold too, and isn't in the spread."}, "known_errors": ["Against measurements on small molecules, ωB97M-V missed three of our five marks. Its reaction enthalpies are off by 7 kJ/mol on average (8%) in 27 cases with no transition metal, which passed, and by 20 (24%) in 14 with one, which missed. Its 16 rates of abstraction are off threefold on average, which passed. Its 12 other rates are off twentyfold, and their changes between like cases by 106%, which missed. The worst are its only two of transition metals: Ti(NMe2)4 with NH3 is ten million times too slow, for no known reason, and Fe(CO)4 with H2, which changes spin, 20,000 times too fast. Its 20 activation energies are off by 7 kJ/mol (42%), which missed. In that order CCSD(T), which lacks that Ti case, is off by 6%, 16%, elevenfold, eightfold and 21%. Four more cases have no calculated rate. Nearly all the rates are of silanes and germanes, and none is of Mo, W, Ru, Rh or Ir, nor of an exchange between centres, a silylation, an addition to an oxo or a transfer of O.", "In 47 random cases with a rate, most of them small, a separate search from other random starts gave one over ten times higher in 1 (2%), by 300,000 times, and over ten times lower in 2.", "DFT refines only the potential's lowest saddle for a stage, unless that fails. "], "molecules": {"Ga(C2H5)(CH3)2": {"spin": "singlet", "reacting_bonds": ["Ga–C 1.98 Å, order 0.99"], "charges_e": ["Ga +0.51"], "dipole_D": 0.08, "symmetry_number": 1}, "Al(CH3)3": {"spin": "singlet", "reacting_bonds": ["Al–C 1.96 Å, order 1.05"], "dipole_D": 0.01, "symmetry_number": 6}, "Ga(CH3)3": {"spin": "singlet", "reacting_bonds": ["Ga–C 1.97 Å, order 1.03"], "charges_e": ["Ga +0.52"], "dipole_D": 0.0, "symmetry_number": 6}, "Al(C2H5)(CH3)2": {"spin": "singlet", "reacting_bonds": ["Al–C 1.96 Å, order 1.01"], "charges_e": ["Al +0.58"], "dipole_D": 0.1, "symmetry_number": 1}}, "reaction_enthalpy_at_298_K_kJ_mol": {"ωB97M-V": 3.2, "PW6B95-D3(BJ)": 3.0, "PBE0-D3(BJ)": 3.0, "r²SCAN-D4": 3.8, "CCSD(T)": 4.8, "range": "1.8 kJ/mol, of values near zero", "signs": "agree"}, "of_which_zero_point_kJ_mol": 0.6, "reaction_entropy_at_298_K_J_mol_K": -0.7, "ωB97M-V_reaction_free_energy_at_1_bar_kJ_mol": {"100 °C": 3.4, "200 °C": 3.5, "300 °C": 3.6, "400 °C": 3.6}, "paths": [{"whole_spin": "singlet", "tries": 64, "path": "The lowest found. A lower one may exist.", "stages": [{"no_barrier": "On the potential the free reactants can fall together into the products' complex with no barrier. ωB97X-D3(BJ) single points at 19 places on that approach, from +4 to -91 kJ/mol over those molecules in their lowest spins, show none over 4 kJ/mol, though one between two of them wouldn't show, and that functional and basis tend to bind more than ωB97M-V does."}], "lowest_complexes_found": [{"what": "the reactants' complex", "enthalpy_over_the_free_reactants_at_298_K_kJ_mol": {"ωB97M-V": -60.7, "PW6B95-D3(BJ)": -62.8, "PBE0-D3(BJ)": -67.2, "r²SCAN-D4": -71.4, "range": "10.7 kJ/mol, 16% of their mean size", "signs": "agree"}, "entropy_at_298_K_J_mol_K": -208.0, "parting": ["Ga–C 1.98 Å, order 1.05", "Al–C 2.13 Å, order 0.58"], "forming": ["Ga–C 2.18 Å, order 0.55", "Al–C 3.68 Å, order 0.00"], "other_bonds_between_the_two": ["Ga–Al 2.55 Å, order 0.24", "C–Al 2.13 Å, order 0.58"], "charge_on_the_first_reactants_atoms_e": 0.04}]}], "rates": {"no_saddle": "The methods enter only by the reaction's free energy, so their agreement says nothing of the rate's error.", "°C": [100, 200, 300, 400], "log10_rate_constant_cm3_per_molecule_and_s": {"ωB97M-V": [-10.1, -10.0, -9.9, -9.8], "PW6B95-D3(BJ)": [-10.1, -10.0, -9.9, -9.8], "PBE0-D3(BJ)": [-10.1, -10.0, -9.9, -9.8], "r²SCAN-D4": [-10.2, -10.0, -9.9, -9.9], "CCSD(T)": [-10.3, -10.1, -10.0, -9.9], "range": [0.2, 0.1, 0.1, 0.1]}, "ωB97M-V_log10_chance_per_collision": [-0.6, -0.5, -0.5, -0.5], "ωB97M-V_limited_at_300_°C_by": "the products' parting, so this is only a ceiling, and the need to line up can make the real rate far lower"}, "run_times": ["search over shapes, conformers and spins, with the learned potential OrbMol-v2, 4 runs (13 to 16 atoms): 19 to 41 s each on 4 vCPUs (AMD EPYC, Intel Xeon).", "ωB97X-D3(BJ) relaxations and vibrations, and single points in four functionals, in PySCF (16 atoms): 351 s on 8 vCPUs (Intel Xeon).", "ωB97X-D3(BJ) relaxations and vibrations, and single points in four functionals, in PySCF, 3 runs (13 to 16 atoms): 320 to 486 s each on 4 vCPUs (AMD EPYC, Intel Xeon).", "search for a reaction's path, with the learned potential OrbMol-v2 (29 atoms): 1,494 s on 16 vCPUs (AMD EPYC).", "ωB97X-D3(BJ) single points along a path, in PySCF (29 atoms): 413 s on 8 vCPUs (Intel Xeon).", "ωB97X-D3(BJ) relaxation of a complex, its vibrations, and single points in four functionals, in PySCF (29 atoms): 5,428 s on 8 vCPUs (AMD EPYC).", "CCSD(T) in a triple-zeta basis, and MP2 in that and a quadruple-zeta one, in PySCF, 2 runs (16 atoms): 735 to 1,129 s each on 16 vCPUs (AMD EPYC).", "CCSD(T) in a triple-zeta basis, and MP2 in that and a quadruple-zeta one, in PySCF, 2 runs (13 atoms): 398 to 567 s each on 8 vCPUs (AMD EPYC, Intel Xeon)."]}